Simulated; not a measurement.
{"property": "local vibrational modes of a defect", "host": "wurtzite AlN", "formula": "AlN", "defect": "B on a site of Al paired with O on a site of N", "symbol": "B_Al–O_N", "charge": "-1", "space_group_of_the_host": "P6_3mc", "series": ["Local modes of B on a site of Al paired with another defect, in wurtzite AlN", "Local modes of B_Al–O_N in wurtzite AlN, by charge", "Local modes of B_Al–O_N(-1) across hosts"], "method": "Every value is calculated by DFT, and not measured, in the plane-wave PAW program VASP 6.6.1, and is in the meta-GGA r²SCAN unless it's under another method's name. The cell has 72 sites, on the lattice of r²SCAN in our DFT code, with one mean-value k-point, a cutoff of 500 eV and the PAW files Al, B_GW, N_GW_new and O_GW_new. Its charge has a uniform background, and its forces no correction for that. Each run began with a rough one in PBEsol, from neutral atoms, whose mismatch in charge can set off a BRMIX warning there. The form and spin that it starts from were the lowest at this charge in HSE06, in a search of many sites, shapes and spins in our DFT code, on an earlier build, in which this charge is stable for some Fermi levels. That leaves out states whose carrier spreads into the host's bands. Such a search misses a lower form in about 4% of cases. r²SCAN relaxed that start, and moved each light atom (B#1 and O#2) by ±0.02 Å along three axes. The other force constants began as the perfect supercell's in r²SCAN, with guessed springs for new bonds. Those that a local mode needs were then calculated, by further moves along it, until at least 95% of it lay along calculated moves. That analysis is by our own code. To compare methods, the screened hybrid HSE06 and the GGAs PBEsol and RPBE were each set to relax the defect in that cell, and to move it there along the highest of those modes, up to three (only the highest of a degenerate set), allowing for a small change in their shape. All keep that one lattice. Each method's own would change its values. There is no dispersion term, spin–orbit coupling, temperature or zero-point expansion of the lattice.", "lab_check": "For modes of heavier atoms, r²SCAN passed a check against 45 measured lines in semiconductors, with none in an oxide. It found no mode for one. Its harmonic values of the rest were 2.0% off on average and 9% at worst, and its changes between defects in one host were 8% off, with the right sign in 269 of the 270 that were over 3%. HSE06 was about 2% off, and PBEsol and RPBE 3 to 4% too low. Over both H and heavier atoms, 45 isotope shifts were 4.6% off. Most of the measured lines were read in abstracts, reviews and tables, and no mode in a gap of the host's bands was among them.", "known_error": "In 95 defects in oxides, nitrides and other crystals with wide gaps, a cell of about twice this size changed local modes by 0.5% on average and 2.6% at most, but for one that relaxed otherwise. A 2×2×2 k-mesh changed those of about 120 defects by 0.2% on average and 3% at most. Harder PAW files at 950 eV changed 115 defects' modes by 0.5% on average and 7% at most. Moving every atom changed three defects' by at most 0.2%. A mode near a band's edge can count as local in one cell and not in another, and one can be missed if it's weakly localised, above all in a gap, or if it lies mostly on a displaced neighbour. Under 1,000 cm⁻¹ HSE06's values, which come from its forces, are now and then rough. ", "definitions": "A local mode here lies outside the perfect crystal's phonon bands (over 1% above their top, or in a gap and 2.5% clear of them), and has at least 30% of its kinetic energy on the light atoms and their neighbours. The defect's other atoms may have modes of their own, which are given apart, and only where they were calculated and lie over 2% above the bands. The point group is that of the atoms within about 3 Å of the defect, to 0.05 Å. Modes that it makes degenerate are given as one, at their mean, since the cell's shape and its k-points can split them, and can lower the point group too. Wavenumbers are harmonic unless they're called anharmonic, and are for each element's commonest isotope. Whether a mode shows in infrared absorption or Raman scattering isn't calculated. A light atom's force constants and own wavenumbers are with every other atom held, along its three principal axes, and aren't lines of a spectrum. Its quartiles are those of the wavenumbers among which its kinetic energy along that axis is shared once all atoms move. Inside the host's bands these are rough, since they rest mostly on the perfect crystal's force constants, and are no sharp lines. A small v is a vacancy.", "structure_in_r²SCAN": {"shape": "One B lies 0.92 Å from a 4-fold site of Al, with 3 N at 1.67 to 1.69 Å and 2 Al at 2.20 Å. One O lies 0.33 Å from a 4-fold site of N, with 3 Al at 1.82 to 1.83 Å. Those two atoms are 3.14 Å apart.", "point_group": "C1, but within 0.15 Å of Cs", "atoms_Å": {"B#1": "0.000 0.000 0.000", "O#2": "2.576 1.502 -0.973", "N#3": "0.798 -1.206 -0.841", "N#4": "-0.651 1.293 -0.840", "N#5": "0.686 0.396 1.488", "Al#6": "3.895 0.444 -0.302", "Al#7": "2.347 3.172 -0.277", "Al#8": "2.327 1.352 -2.777", "Al#9": "-0.828 -2.029 -0.199", "Al#10": "-2.172 0.295 -0.200"}, "largest_force_left_eV/Å": 0.008}, "electrons_in_r²SCAN": {"net_spin_μB": 0, "least_gap_within_one_spin_at_the_k_point_eV": 2.31, "energies_of_other_net_spins_above_it_unrelaxed_eV": {"2 μB": 2.5}}, "top_of_the_host's_phonon_bands_in_r²SCAN": "898 cm⁻¹, from the force constants of a perfect cell of 160 sites. Those lack the long-range field of the longest longitudinal optical waves, which may lie higher, or in a gap. Without that field a gap among the optical bands can also close, and a mode in it then isn't listed.", "local_modes": [{"r²SCAN_wavenumber_cm⁻¹": 603, "degeneracy": 1, "lies": "in the gap between the host's phonon bands, from 577 to 623 cm⁻¹", "shares_of_its_kinetic_energy": {"B#1": 0.12, "N#5": 0.09, "N#3": 0.07, "Al#9": 0.06, "N#4": 0.05, "Al#10": 0.05}, "moves_for_a_longest_of_1": {"B#1": "-0.17 -0.28 -0.95", "N#3": "-0.33 -0.53 -0.24", "N#4": "-0.55 -0.12 -0.19", "N#5": "-0.24 -0.19 0.71", "Al#6": "0.06 0.03 -0.03", "Al#7": "0.04 0.05 0.04", "Al#8": "-0.11 -0.12 -0.04", "Al#9": "0.37 0.24 -0.15", "Al#10": "0.35 0.22 -0.09"}, "changes_of_bonds_with_those_moves": {"B#1–N#3": -0.25, "B#1–N#4": -0.11, "B#1–N#5": 1.45, "B#1–Al#9": -0.75, "B#1–Al#10": -0.52}, "isotopes_in_r²SCAN": [{"change": "¹⁰B in place of ¹¹B at B#1", "wavenumber_cm⁻¹": 607, "shift_cm⁻¹": 4.0}], "by_method_cm⁻¹": {"r²SCAN": 603, "HSE06": 611, "PBEsol": 607, "RPBE": 607}, "methods'_range_as_%_of_their_mean": 1.2}], "light_atoms_in_r²SCAN": [{"atom": "B#1", "neighbours_Å": {"N#3": 1.673, "N#4": 1.674, "N#5": 1.686, "Al#9": 2.2, "Al#10": 2.201}, "principal_axes": [{"axis": "-0.86 -0.49 0.10", "force_constant_eV/Å²": 20.0, "own_wavenumber_cm⁻¹": 703, "quartiles_cm⁻¹": [670, 740, 780]}, {"axis": "-0.50 0.87 0.01", "force_constant_eV/Å²": 14.8, "own_wavenumber_cm⁻¹": 604, "quartiles_cm⁻¹": [520, 580, 730]}, {"axis": "0.09 0.05 0.99", "force_constant_eV/Å²": 13.3, "own_wavenumber_cm⁻¹": 572, "quartiles_cm⁻¹": [500, 560, 600]}]}, {"atom": "O#2", "neighbours_Å": {"Al#6": 1.819, "Al#7": 1.824, "Al#8": 1.827}, "principal_axes": [{"axis": "-0.52 0.85 -0.07", "force_constant_eV/Å²": 22.4, "own_wavenumber_cm⁻¹": 617, "quartiles_cm⁻¹": [560, 650, 690]}, {"axis": "-0.27 -0.24 -0.93", "force_constant_eV/Å²": 20.8, "own_wavenumber_cm⁻¹": 595, "quartiles_cm⁻¹": [530, 640, 660]}, {"axis": "0.81 0.47 -0.36", "force_constant_eV/Å²": 8.35, "own_wavenumber_cm⁻¹": 377, "quartiles_cm⁻¹": [290, 340, 420]}]}], "bonds_by_method_Å": {"mean from B#1 to N#3, N#4 and N#5": {"r²SCAN": 1.677, "HSE06": 1.666, "PBEsol": 1.65, "RPBE": 1.659}, "mean from O#2 to Al#6, Al#7 and Al#8": {"r²SCAN": 1.824, "HSE06": 1.823, "PBEsol": 1.826, "RPBE": 1.83}}, "host_crystal": {"primitive_cell_Å": ["3.1071 0.0000 0.0000", "-1.5536 2.6908 0.0000", "0.0000 0.0000 4.9789"], "supercell_matrices": {"72 sites": [[-3, -1, -1], [3, 1, -1], [0, -3, 1]]}}, "run_times": ["r²SCAN relaxation, force constants and local modes, in VASP, in the small cell (72 atoms): 2,901 s on 16 vCPUs (Intel Xeon).", "HSE06 relaxation and displacements, in VASP, in the small cell (72 atoms): 391 s on 16 vCPUs (Intel Xeon).", "PBEsol relaxation and displacements, in VASP, in the small cell (72 atoms): 113 s on 16 vCPUs (AMD EPYC).", "RPBE relaxation and displacements, in VASP, in the small cell (72 atoms): 136 s on 16 vCPUs (AMD EPYC).", "r²SCAN single point at another spin, in VASP, in the small cell (72 atoms): 99 s on 16 vCPUs (AMD EPYC)."]}